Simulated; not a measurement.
{"subject": "Diffusion of C as an interstitial along the coincidence interface of C54 TiSi2(001) with bcc Ta(110)", "series": ["Interstitials diffusing along the coincidence interface of C54 TiSi2(001) with bcc Ta(110), in which the moving element changes", "Diffusion of C as an interstitial along interfaces of TiSi2 (C54), in which the liner or cap changes"], "method": "Plane-wave PAW r²SCAN, at a cutoff of 390 eV, with no spin–orbit coupling, zero-point energy, tunnelling or entropy. The periodic cell has 168 sites and one defect, 8.2 Å from its images. Its size is fixed, as are the atoms at its second interface, 13.0 Å away through the TiSi2 and 9.3 Å on the other side. The perfect crystal's cell has 96 sites, and meshes that are about as dense. A learned potential proposed the defect's forms and the hops between them, some of several atoms at once, from 4.5 Å into the TiSi2, where heights are negative, to 1.0 Å beyond the interface. The guest wasn't tried on the sites of the Ta or inside that, where it may lie lower. An optimiser of ours then relaxed on r²SCAN's forces the forms that might be lowest, and the forms and saddles of the lowest routes, aiming at 0.03 eV/Å, on 3 k-points and with a Gaussian smearing of 0.25 eV. Those runs had no spin. Hops in which atoms pass from site to site in a ring round the cell, or that take an antisite about half its width from the rest of the defect, were left out. Each relaxed hop was traced from end to end, in steps that move no atom by more than about 1 Å, so a short one may have no points but its ends and its top. No frequencies were calculated. Each energy is a single point on 22 k-points, with a search for lower electronic states, extrapolated from a smearing of 0.15 eV. There the program solves a few k-points and interpolates to the rest, and the search's trials take a coarser mesh. The other methods are such single points on r²SCAN's deciding structures, on 22 k-points, scaled to their own volume of TiSi2: PBEsol (390 eV, lengths × 0.996) and RPBE (390 eV, lengths × 1.0114). Lengths, charges and moments are r²SCAN's. A route is a chain of hops that carries C on without end, at least partly along the named direction, and its migration barrier is its highest point over that defect's lowest form. Each migration barrier counts from the lowest state in its own cell, so where the interface binds the mover it can have a higher one than the crystal and still carry more.", "known_errors": "In random cases without a gap, a second search, twice as hard and on another potential, changed the easiest direction's value by 0.03 eV on average (2% of the mean value), and by over 0.1 eV in 4 of 32, and the other direction's by 0.02 eV on average (1% of the mean value), and by over 0.1 eV in 3 of 32. In tests, mostly of metals' grain boundaries, a new search in a cell of about twice the area changed the easiest direction's value by 0.15 eV on average (8% of the mean value), and by over 0.1 eV in 7 of 12, and the other direction's by 0.13 eV on average (6% of the mean value), and by over 0.1 eV in 3 of 11. One ordered boundary or interface at 0 K isn't a real one, which is more disordered and has many routes.", "lab_check": "This sort missed its lab check, of activation energies along wires' interfaces. Differences between liners or caps were off by 0.39 eV, or 128% of their measured size. Real liners and caps are often amorphous, and ours are crystals.", "clean_interface": {"method": "r²SCAN", "surface_cells_of_wire_and_partner": [6, 15], "angle_between_their_shortest_lattice_vectors_deg": 10.7, "wire_strain_percent": 0, "partner_principal_strains_percent": [1.6, 0.2], "wire_thickness_A": 13.0, "partner_thickness_A": 9.3, "wire_atoms_in_a_full_layer": 18, "wire_atoms_added_at_the_interface": 0, "wires_outer_layers": [{"atoms": 18, "spacing_from_the_partners_first_layer_A": 2.25}], "pairs_across_the_interface": {"Si-Ta": {"shortest_A": 2.52, "within_3.37_A": {"pairs_per_nm2": 28.8, "mean_A": 2.77}}, "Ti-Ta": {"shortest_A": 2.63, "within_3.96_A": {"pairs_per_nm2": 22.9, "mean_A": 3.26}}}, "work_of_separation_J_m2": 3.99, "work_of_adhesion_against_a_perfect_face_J_m2": 3.99, "work_of_parting_one_layer_within_the_wire_J_m2": 2.99, "found_by": "learned potentials' searches over translations and the number of the wire's formula units, with the lowest forms relaxed in r²SCAN. The orientation and termination were chosen, and the interface was kept sharp."}, "doubts": ["Some of these results are doubtful; see the notes after them."], "in_the_perfect_crystal": [{"defect": "C as an interstitial", "searched": {"PET-MAD": {"starts": 45, "forms": 7, "paths": 231}, "r²SCAN": {"forms": 3, "paths": 7, "further_tops_looked_at": 30}}, "forms": [{"form": "A", "C": {"neighbours_A": {"Si": [1.91, 1.91, 2.01, 2.01]}, "next_atom_beyond_those_A": 2.51, "Voronoi_volume_A3": 8.9, "Bader_charge_e": -2.71}, "over_the_lowest_form_eV": {"r²SCAN": 0.0}}, {"form": "B", "C": {"neighbours_A": {"Si": [1.85, 1.99, 2.02], "Ti": [1.92]}, "next_atom_beyond_those_A": 2.43, "Voronoi_volume_A3": 9.4, "Bader_charge_e": -2.38}, "over_the_lowest_form_eV": {"r²SCAN": 0.9}}], "main_hops": [{"hop": 1, "between_forms": ["B", "B"], "atoms_that_move_A": [["C", 1.33]], "C_at_the_top": {"neighbours_A": {"Si": [1.79, 2.2, 2.33], "Ti": [1.89, 2.34, 2.35]}, "next_atom_beyond_those_A": 2.77, "Voronoi_volume_A3": 9.6, "Bader_charge_e": -1.97}, "top_over_its_two_ends_eV": {"r²SCAN": [0.04, 0.04]}, "top_over_the_lowest_form_eV": {"r²SCAN": 0.93}}, {"hop": 2, "between_forms": ["A", "B"], "atoms_that_move_A": [["C", 1.19]], "C_at_the_top": {"neighbours_A": {"Si": [1.89, 1.89, 2.0], "Ti": [2.0]}, "next_atom_beyond_those_A": 2.35, "Voronoi_volume_A3": 9.4, "Bader_charge_e": -2.46}, "top_over_its_two_ends_eV": {"r²SCAN": [0.98, 0.08]}, "top_over_the_lowest_form_eV": {"r²SCAN": 0.98}}], "lowest_route_in_any_direction": {"hops_in_a_repeat": 6, "repeat_A": 4.78, "highest_hop": 2, "migration_barrier_eV": {"r²SCAN": 0.98, "PBEsol": 0.94, "RPBE": 0.84}}}], "at_the_interface": [{"defect": "C as an interstitial", "searched": {"PET-MAD": {"starts": 224, "forms": 84, "paths": 490}, "r²SCAN": {"forms": 6, "paths": 6, "further_tops_looked_at": 4}}, "forms": [{"form": "A", "C": {"height_A": 1.14, "neighbours_A": {"Ta": [2.05, 2.08, 2.19, 2.19, 2.21], "Ti": [2.27]}, "next_atom_beyond_those_A": 3.2, "Voronoi_volume_A3": 10.1, "Bader_charge_e": -1.99}, "over_the_lowest_form_eV": {"r²SCAN": 0.0}}, {"form": "B", "C": {"height_A": 1.09, "neighbours_A": {"Ta": [2.06, 2.06, 2.21, 2.22, 2.25], "Ti": [2.25]}, "next_atom_beyond_those_A": 3.46, "Voronoi_volume_A3": 10.3, "Bader_charge_e": -2.0}, "over_the_lowest_form_eV": {"r²SCAN": 0.19}}, {"form": "C", "C": {"height_A": 1.14, "neighbours_A": {"Ta": [2.04, 2.11, 2.19, 2.23, 2.27], "Ti": [2.34]}, "next_atom_beyond_those_A": 3.06, "Voronoi_volume_A3": 10.5, "Bader_charge_e": -1.93}, "over_the_lowest_form_eV": {"r²SCAN": 0.42}}, {"form": "D", "C": {"height_A": 1.34, "neighbours_A": {"Ta": [2.07, 2.09, 2.14, 2.16, 2.2]}, "next_atom_beyond_those_A": 2.73, "Voronoi_volume_A3": 11.0, "Bader_charge_e": -1.83}, "over_the_lowest_form_eV": {"r²SCAN": 0.78}}, {"form": "E", "C": {"height_A": 1.38, "neighbours_A": {"Ta": [2.05, 2.06, 2.12, 2.15, 2.18]}, "next_atom_beyond_those_A": 2.91, "Voronoi_volume_A3": 10.8, "Bader_charge_e": -1.81}, "over_the_lowest_form_eV": {"r²SCAN": 1.02}}, {"form": "F", "C": {"height_A": 1.4, "neighbours_A": {"Ta": [2.01, 2.01, 2.46, 2.47, 2.49, 2.54], "Ti": [2.49]}, "next_atom_beyond_those_A": 3.39, "Voronoi_volume_A3": 11.6, "Bader_charge_e": -1.82}, "over_the_lowest_form_eV": {"r²SCAN": 1.42}}], "main_hops": [{"hop": 1, "between_forms": ["C", "D"], "atoms_that_move_A": [["C", 2.84]], "C_at_the_top": {"height_A": 2.17, "neighbours_A": {"Ta": [2.02, 2.03, 2.09, 2.09]}, "next_atom_beyond_those_A": 2.93, "Voronoi_volume_A3": 11.8, "Bader_charge_e": -1.79}, "top_over_its_two_ends_eV": {"r²SCAN": [1.3, 0.94]}, "top_over_the_lowest_form_eV": {"r²SCAN": 1.72}}, {"hop": 2, "between_forms": ["E", "B"], "atoms_that_move_A": [["C", 2.79]], "C_at_the_top": {"height_A": 1.81, "neighbours_A": {"Ta": [2.01, 2.06, 2.08, 2.11]}, "next_atom_beyond_those_A": 2.79, "Voronoi_volume_A3": 11.7, "Bader_charge_e": -1.77}, "top_over_its_two_ends_eV": {"r²SCAN": [0.77, 1.6]}, "top_over_the_lowest_form_eV": {"r²SCAN": 1.79}}, {"hop": 3, "between_forms": ["B", "D"], "atoms_that_move_A": [["C", 2.85]], "C_at_the_top": {"height_A": 1.83, "neighbours_A": {"Ta": [2.01, 2.07, 2.1, 2.16]}, "next_atom_beyond_those_A": 2.75, "Voronoi_volume_A3": 11.8, "Bader_charge_e": -1.78}, "top_over_its_two_ends_eV": {"r²SCAN": [1.61, 1.03]}, "top_over_the_lowest_form_eV": {"r²SCAN": 1.8}}, {"hop": 4, "between_forms": ["F", "C"], "atoms_that_move_A": [["C", 3.79]], "C_at_the_top": {"height_A": 1.78, "neighbours_A": {"Ta": [2.02, 2.02, 2.07, 2.11]}, "next_atom_beyond_those_A": 2.86, "Voronoi_volume_A3": 11.7, "Bader_charge_e": -1.76}, "top_over_its_two_ends_eV": {"r²SCAN": [0.4, 1.39]}, "top_over_the_lowest_form_eV": {"r²SCAN": 1.82}}], "lowest_route_along_[110]": {"hops_in_a_repeat": 5, "repeat_A": {"[110]": 7.11, "the normal to [110]": 4.13}, "highest_hop": 4, "migration_barrier_eV": {"r²SCAN": 1.82, "PBEsol": 1.78, "RPBE": 1.72}}, "lowest_route_along_the_normal_to_[110]": {"hops_in_a_repeat": 5, "repeat_A": {"[110]": 7.11, "the normal to [110]": 4.13}, "highest_hop": 4, "migration_barrier_eV": {"r²SCAN": 1.82, "PBEsol": 1.78, "RPBE": 1.72}}}], "result": {"in the perfect crystal": {"migration_barrier_eV": {"r²SCAN": 0.98, "PBEsol": 0.94, "RPBE": 0.84}}, "along [110]": {"migration_barrier_eV": {"r²SCAN": 1.82, "PBEsol": 1.78, "RPBE": 1.72}}, "along the normal to [110]": {"migration_barrier_eV": {"r²SCAN": 1.82, "PBEsol": 1.78, "RPBE": 1.72}}, "segregation_energy_eV_negative_if_bound": {"r²SCAN": -3.21, "PBEsol": -3.06, "RPBE": -3.13}, "easiest_top_over_the_lowest_state_in_the_perfect_crystal_eV": {"r²SCAN": -1.39, "PBEsol": -1.27, "RPBE": -1.41}, "easiest_direction_less_the_perfect_crystal_eV": {"r²SCAN": 0.84, "PBEsol": 0.84, "RPBE": 0.88}, "agreement": "The methods agree on the sign. In r²SCAN, PBEsol and RPBE the migration barrier is higher along the interface. They span 0.04 eV, or 5% of the largest.", "with_the_segregation_energy_counted": {"about": "That difference plus the segregation energy is the change in the activation energy of the flux that this defect carries, while it's dilute and in equilibrium with the perfect crystal. A strongly bound one soon fills its sites, and then gains less. Another defect may carry more.", "easiest_direction_less_the_perfect_crystal_eV": {"r²SCAN": -2.36, "PBEsol": -2.21, "RPBE": -2.25}, "agreement": "The methods agree on the sign. In r²SCAN, PBEsol and RPBE that flux has a lower activation energy along the interface. They span 0.15 eV, or 6% of the largest."}, "log10_rates": {"about": "The common logarithm of (kT/h) exp(−E/kT), per second, with that migration barrier as E. The prefactor is assumed, and entropies and correlation are left out, so it may be off by a few powers of ten. It's for a defect that is already there.", "at_100_C": {"easiest direction": {"r²SCAN": -11.7, "PBEsol": -11.2, "RPBE": -10.3, "spread": 1.4}, "perfect crystal": {"r²SCAN": -0.3, "PBEsol": 0.2, "RPBE": 1.5, "spread": 1.8}}, "at_400_C": {"easiest direction": {"r²SCAN": -0.5, "PBEsol": -0.2, "RPBE": 0.3, "spread": 0.8}, "perfect crystal": {"r²SCAN": 5.8, "PBEsol": 6.1, "RPBE": 6.9, "spread": 1.1}}}}, "structures": {"of": "C as an interstitial, at the interface, relaxed in r²SCAN", "cell_A": [[7.1153, 4.1324, 0.0], [-7.2, 12.3972, 0.0], [-0.6965, -0.1469, 22.2986]], "interface_at_z_A": 11.15, "symbols": "Ti Si Si Ti Si Si Ti Si Si Ti Si Si Ti Si Si Ti Si Si Ta Ta Ta Ta Ta Ta Ta Ta Ta Ta Ta Ta Ta Ta Ta Ti Si Si Ti Si Si Ti Si Si Ti Si Si Ti Si Si Ti Si Si Ti Si Si Ti Si Si Ti Si Si Ti Si Si Ti Si Si Ti Si Si Ti Si Si Ti Si Si Ti Si Si Ti Si Si Ti Si Si Ti Si Si Ti Si Si Ti Si Si Ti Si Si Ti Si Si Ti Si Si Ti Si Si Ti Si Si Ti Si Si Ti Si Si Ti Si Si Ti Si Si Ti Si Si Ta Ta Ta Ta Ta Ta Ta Ta Ta Ta Ta Ta Ta Ta Ta Ta Ta Ta Ta Ta Ta Ta Ta Ta Ta Ta Ta Ta Ta Ta Ta Ta Ta Ta Ta Ta Ta Ta Ta Ta Ta Ta Ta Ta Ta C", "lowest_form_A": [[-0.28, 0.28, 21.6], [-0.08, 14.17, 21.45], [-5.1, 11.43, 21.92], [-2.76, 4.61, 21.6], [4.36, 6.06, 21.52], [-0.28, 2.97, 21.53], [-5.12, 8.64, 21.68], [1.97, 9.99, 21.92], [-3.04, 7.26, 21.47], [2.04, 4.51, 21.45], [2.06, 1.67, 21.46], [4.44, 3.23, 21.32], [-0.44, 8.49, 21.57], [-0.37, 5.79, 21.33], [2.01, 7.35, 21.45], [-2.7, 12.93, 21.56], [-2.85, 10.27, 21.32], [-0.29, 11.15, 21.32], [0.56, 1.54, 19.22], [-5.24, 11.35, 19.42], [-3.63, 8.83, 19.3], [-2.12, 6.43, 19.22], [-0.77, 4.05, 19.29], [4.84, 4.96, 19.28], [-1.02, 14.98, 19.21], [0.49, 12.58, 19.29], [2.1, 10.06, 19.42], [3.51, 7.47, 19.22], [-3.79, 14.38, 19.24], [-2.35, 11.87, 19.16], [-0.79, 9.54, 19.17], [0.66, 7.02, 19.24], [2.04, 4.51, 18.84], [-0.88, 15.01, 1.31], [1.46, 13.59, 1.46], [-5.64, 12.27, 1.52], [3.88, 6.74, 1.39], [6.23, 5.36, 1.36], [-0.78, 3.96, 1.38], [1.42, 10.87, 1.51], [3.9, 9.44, 1.51], [-3.22, 8.12, 1.48], [1.56, 2.57, 1.4], [-3.28, 13.6, 1.38], [3.97, 3.99, 1.3], [-0.87, 6.7, 1.33], [1.47, 5.32, 1.3], [1.52, 8.1, 1.38], [-3.17, 10.84, 1.53], [-0.94, 9.44, 1.37], [-0.81, 12.27, 1.35], [-5.63, 10.85, 3.59], [1.53, 12.26, 3.58], [-3.28, 9.45, 3.62], [-0.87, 2.58, 3.54], [6.31, 3.98, 3.49], [1.49, 1.23, 3.59], [-3.24, 6.71, 3.58], [3.9, 8.1, 3.58], [-0.91, 5.31, 3.53], [3.89, 2.61, 3.52], [-3.24, 12.28, 3.58], [-0.93, 13.62, 3.47], [1.49, 6.7, 3.5], [1.54, 4.0, 3.52], [3.82, 5.32, 3.49], [-0.88, 10.86, 3.52], [-0.84, 8.11, 3.52], [1.46, 9.42, 3.56], [0.28, 12.93, 5.63], [-4.47, 7.41, 5.66], [-4.4, 10.2, 5.71], [5.06, 4.66, 5.61], [-6.89, 11.58, 5.64], [0.35, 1.93, 5.71], [2.66, 8.77, 5.7], [-2.11, 3.25, 5.7], [-2.01, 6.04, 5.72], [-4.48, 12.93, 5.7], [-2.11, 11.52, 5.7], [-2.09, 14.26, 5.6], [0.3, 4.66, 5.71], [2.65, 3.26, 5.67], [2.7, 6.04, 5.64], [-2.05, 8.77, 5.74], [0.27, 7.38, 5.66], [0.34, 10.19, 5.66], [-4.3, 8.77, 7.79], [2.71, 10.25, 7.78], [-2.13, 7.28, 7.9], [0.33, 0.51, 7.86], [0.28, 14.34, 7.67], [-4.47, 11.54, 7.85], [-2.2, 4.6, 7.92], [5.03, 5.99, 7.78], [0.18, 3.25, 7.88], [-2.09, 12.94, 7.84], [-1.93, 10.21, 7.89], [0.3, 11.56, 7.78], [2.51, 4.67, 7.8], [2.71, 1.92, 7.86], [5.15, 3.21, 7.62], [0.36, 8.86, 7.79], [0.18, 6.12, 7.82], [2.54, 7.32, 7.83], [1.54, 11.03, 9.94], [-1.51, 6.08, 10.03], [-3.52, 8.56, 10.35], [-0.91, 14.96, 9.84], [-5.68, 9.57, 9.6], [-5.65, 12.03, 10.11], [3.81, 6.47, 9.94], [6.05, 5.15, 10.08], [-1.06, 3.69, 10.04], [-3.14, 11.08, 9.95], [-0.67, 9.46, 10.2], [-0.68, 12.36, 10.04], [1.34, 2.32, 9.98], [-3.28, 13.75, 10.13], [3.98, 3.8, 9.53], [0.89, 7.1, 10.03], [1.98, 4.7, 10.49], [2.86, 8.85, 9.79], [-1.61, 13.44, 12.27], [-0.21, 11.04, 12.26], [1.51, 8.9, 12.17], [2.71, 6.16, 12.46], [4.27, 3.62, 12.05], [-4.38, 12.79, 12.26], [-2.93, 10.22, 12.43], [-1.35, 7.74, 12.16], [-0.11, 5.11, 12.14], [1.54, 2.95, 12.56], [-5.81, 9.85, 12.1], [-4.33, 7.34, 12.43], [-2.85, 4.85, 12.14], [-1.43, 2.38, 12.28], [-7.2, 12.33, 12.28], [-0.87, 14.95, 14.59], [0.58, 12.49, 14.6], [2.04, 10.03, 14.69], [3.55, 7.61, 14.64], [4.92, 5.05, 14.58], [-3.68, 14.38, 14.58], [-2.28, 11.92, 14.62], [-0.8, 9.47, 14.61], [0.64, 7.02, 14.5], [2.09, 4.5, 14.65], [-5.14, 11.31, 14.61], [-3.68, 8.88, 14.67], [-2.17, 6.4, 14.57], [-0.76, 3.92, 14.62], [0.63, 1.38, 14.67], [-7.3, 12.32, 16.9], [-5.85, 9.86, 16.96], [-4.39, 7.4, 16.98], [-2.9, 4.94, 16.91], [-1.5, 2.43, 16.93], [4.2, 3.52, 16.87], [-1.61, 13.45, 16.88], [-0.12, 11.0, 16.92], [1.34, 8.56, 16.93], [2.8, 6.09, 16.86], [-4.45, 12.83, 16.93], [-3.0, 10.39, 16.91], [-1.49, 7.94, 16.89], [-0.08, 5.5, 16.88], [1.32, 2.92, 16.87], [0.71, 7.02, 12.29]], "top_of_the_easiest_route_A": [[-0.28, 0.28, 21.6], [-0.08, 14.17, 21.45], [-5.1, 11.43, 21.92], [-2.76, 4.61, 21.6], [4.36, 6.06, 21.52], [-0.28, 2.97, 21.53], [-5.12, 8.64, 21.68], [1.97, 9.99, 21.92], [-3.04, 7.26, 21.47], [2.04, 4.51, 21.45], [2.06, 1.67, 21.46], [4.44, 3.23, 21.32], [-0.44, 8.49, 21.57], [-0.37, 5.79, 21.33], [2.01, 7.35, 21.45], [-2.7, 12.93, 21.56], [-2.85, 10.27, 21.32], [-0.29, 11.15, 21.32], [0.56, 1.54, 19.22], [-5.24, 11.35, 19.42], [-3.63, 8.83, 19.3], [-2.12, 6.43, 19.22], [-0.77, 4.05, 19.29], [4.84, 4.96, 19.28], [-1.02, 14.98, 19.21], [0.49, 12.58, 19.29], [2.1, 10.06, 19.42], [3.51, 7.47, 19.22], [-3.79, 14.38, 19.24], [-2.35, 11.87, 19.16], [-0.79, 9.54, 19.17], [0.66, 7.02, 19.24], [2.04, 4.51, 18.84], [-0.87, 15.01, 1.31], [1.47, 13.6, 1.46], [-5.63, 12.26, 1.52], [3.89, 6.74, 1.39], [6.24, 5.36, 1.37], [-0.77, 3.95, 1.38], [1.43, 10.87, 1.51], [3.91, 9.45, 1.51], [-3.2, 8.12, 1.48], [1.58, 2.57, 1.39], [-3.27, 13.6, 1.38], [3.98, 3.99, 1.29], [-0.86, 6.7, 1.33], [1.49, 5.31, 1.29], [1.54, 8.11, 1.36], [-3.15, 10.84, 1.52], [-0.92, 9.44, 1.36], [-0.8, 12.27, 1.34], [-5.59, 10.85, 3.59], [1.58, 12.26, 3.58], [-3.23, 9.45, 3.63], [-0.82, 2.58, 3.54], [6.35, 3.98, 3.5], [1.54, 1.22, 3.59], [-3.19, 6.71, 3.59], [3.96, 8.1, 3.58], [-0.88, 5.32, 3.52], [3.94, 2.61, 3.51], [-3.2, 12.28, 3.57], [-0.89, 13.61, 3.47], [1.54, 6.7, 3.47], [1.6, 4.0, 3.49], [3.88, 5.31, 3.48], [-0.84, 10.86, 3.52], [-0.81, 8.12, 3.5], [1.51, 9.42, 3.55], [0.33, 12.94, 5.63], [-4.42, 7.4, 5.66], [-4.36, 10.2, 5.7], [5.1, 4.66, 5.62], [-6.84, 11.57, 5.65], [0.4, 1.91, 5.72], [2.72, 8.77, 5.69], [-2.06, 3.25, 5.71], [-1.96, 6.02, 5.76], [-4.43, 12.91, 5.7], [-2.06, 11.52, 5.69], [-2.03, 14.26, 5.6], [0.36, 4.61, 5.64], [2.7, 3.25, 5.65], [2.75, 6.04, 5.62], [-1.99, 8.76, 5.74], [0.33, 7.41, 5.59], [0.39, 10.2, 5.64], [-4.21, 8.76, 7.77], [2.8, 10.23, 7.76], [-1.94, 7.32, 8.02], [0.4, 0.5, 7.87], [0.36, 14.33, 7.7], [-4.39, 11.54, 7.87], [-2.11, 4.62, 7.98], [5.09, 6.01, 7.8], [0.23, 3.24, 7.9], [-2.01, 12.94, 7.84], [-1.86, 10.22, 7.86], [0.37, 11.56, 7.76], [2.57, 4.67, 7.78], [2.79, 1.91, 7.83], [5.18, 3.22, 7.64], [0.42, 8.84, 7.74], [0.31, 6.07, 7.6], [2.61, 7.31, 7.81], [1.62, 11.01, 9.88], [-1.82, 6.17, 10.24], [-3.33, 8.4, 10.2], [-0.84, 15.01, 9.84], [-5.5, 9.56, 9.64], [-5.56, 12.0, 10.16], [3.84, 6.51, 9.95], [6.07, 5.21, 10.08], [-0.85, 3.82, 10.19], [-3.04, 11.02, 9.96], [-0.56, 9.38, 10.13], [-0.56, 12.42, 10.02], [1.47, 2.27, 9.95], [-3.21, 13.74, 10.12], [4.0, 3.84, 9.55], [0.72, 7.0, 9.82], [1.9, 4.74, 10.45], [2.78, 8.78, 9.79], [-1.57, 13.52, 12.24], [-0.08, 10.96, 12.15], [1.37, 8.54, 12.12], [2.74, 6.1, 12.45], [4.18, 3.61, 12.06], [-4.39, 12.88, 12.29], [-3.15, 10.05, 12.42], [-1.42, 7.86, 12.19], [-0.09, 5.48, 12.23], [1.36, 3.06, 12.47], [-5.94, 9.83, 12.11], [-4.31, 7.3, 12.33], [-2.91, 4.81, 12.17], [-1.46, 2.41, 12.29], [-7.23, 12.37, 12.28], [-0.9, 14.98, 14.6], [0.54, 12.48, 14.62], [1.96, 10.0, 14.59], [3.5, 7.61, 14.61], [4.89, 5.07, 14.57], [-3.75, 14.45, 14.58], [-2.44, 12.0, 14.82], [-0.87, 9.47, 14.59], [0.6, 7.04, 14.56], [2.06, 4.52, 14.62], [-5.22, 11.34, 14.64], [-3.76, 8.84, 14.7], [-2.24, 6.41, 14.57], [-0.8, 3.97, 14.6], [0.6, 1.43, 14.64], [-7.33, 12.35, 16.9], [-5.88, 9.86, 16.97], [-4.44, 7.37, 16.97], [-2.94, 4.94, 16.9], [-1.52, 2.45, 16.92], [4.17, 3.54, 16.88], [-1.61, 13.5, 16.95], [-0.17, 11.01, 16.91], [1.31, 8.57, 16.9], [2.78, 6.1, 16.85], [-4.49, 12.85, 16.95], [-3.06, 10.37, 16.98], [-1.53, 7.94, 16.88], [-0.12, 5.51, 16.88], [1.28, 2.94, 16.86], [-1.91, 11.56, 12.93]]}, "notes_on_the_results": {"doubts": ["For C as an interstitial, at the interface: it probably lies lower just beyond the searched zone, so it may not stay at the interface."]}, "run_times": ["search for forms and paths on the learned potential PET-MAD (169 atoms): 6,970 s on 16 vCPUs (AMD EPYC).", "r²SCAN relaxations of forms, paths and saddles in the DFT code, 8 runs (169 atoms): 13 to 183 s each on one H100.", "force constants on the learned potential PET-MAD, from which DFT's optimiser starts, 4 runs (169 atoms): 65 to 215 s each on 8 vCPUs (AMD EPYC, Intel Xeon).", "search for forms and paths on the learned potential PET-MAD, 21 runs (97 to 169 atoms): 3 to 1,673 s each on 8 vCPUs (AMD EPYC, Intel Xeon).", "r²SCAN single point, with a search for lower electronic states, in the DFT code, 11 runs (168 to 169 atoms): 47 to 54 s each on one H100.", "PBEsol stresses of the perfect crystal, for its lattice, in the DFT code (6 atoms): 76 s on 16 vCPUs (AMD EPYC).", "PBEsol single point, with a search for lower electronic states, in the DFT code, 4 runs (168 to 169 atoms): 24 to 28 s each on one H100.", "RPBE stresses of the perfect crystal, for its lattice, in the DFT code (6 atoms): 59 s on 16 vCPUs (AMD EPYC).", "RPBE single point, with a search for lower electronic states, in the DFT code, 4 runs (168 to 169 atoms): 25 to 26 s each on one H100.", "r²SCAN relaxations of forms, paths and saddles in the DFT code, 18 runs (97 atoms): 59 to 1,465 s each on 8 vCPUs (AMD EPYC, Intel Xeon).", "r²SCAN single point, with a search for lower electronic states, in the DFT code, 5 runs (96 to 97 atoms): 252 to 425 s each on 8 vCPUs (AMD EPYC, AMD EPYC 9755).", "PBEsol single point, with a search for lower electronic states, in the DFT code, 4 runs (96 to 97 atoms): 187 to 397 s each on 8 vCPUs (AMD EPYC).", "RPBE single point, with a search for lower electronic states, in the DFT code, 4 runs (96 to 97 atoms): 163 to 427 s each on 8 vCPUs (AMD EPYC, Intel Xeon)."]}